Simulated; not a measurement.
{"material": "Cmc2₁ Si₂N₂O(100) on I4/mmm RbAgO(101)", "family": "junctions of semiconductors and insulators", "design": {"substrate": "RbAgO", "film": "Si2N2O", "fit": 1}, "method": "One abrupt interface between two stoichiometric slabs in vacuum, at 0 K, with the film strained to the substrate. Indices are on the axes of each space group's standard setting. Each crystal was relaxed beforehand in r²SCAN+rVV10 in VASP. The learned potential PET-MAD ranked its faces and endings, and with D3 chose the arrangement, and but for magnetic metals and some other magnets set the film's thinning and inner displacements and each slab's far face, which DFT holds as they are. r²SCAN+rVV10 in our DFT code (PAW, 480 eV, dipole correction) relaxed up to 6 Å on each side of the interface, and the same atoms of each slab alone, for up to three pairs of endings. The values are those of the pair with the highest work of separation less the cost of its two cuts, which is the potential's less what the bare slabs gain in DFT. That pair's bare film is then compared, by its shape, with a table, made once beforehand, of the substrates that this library's calculations relaxed for the same cut of its face. Here the most like of them lies clearly above the lowest in a cell that tiles this one, of those with no more paired anions. So the film is also started from that lowest slab, strained to fit, and relaxed and run in the same way as the search's. It ends 0.33 J/m² lower, so the work of separation, the film's bare levels and the dipole are that film's. The field that carries the film's band edges to the interface in the joined cell is still fitted with the search's own film. Band edges are those of the unstrained bulk crystals in HSE06, plus any spin–orbit shift, lined up by the atoms' potentials in each slab's middle, and followed to the interface along any field there. The spin–orbit shifts of RbAgO are from r²SCAN in VASP.", "check_against_measurements": {"summary": "The valence offsets were compared with published measurements on 103 pairs, whatever face was measured, and the conduction offsets on 40, many of them derived from measured gaps. They were 0.91 and 0.93 eV off (root mean square). Half of the valence offsets were within 0.38 eV, but 19 missed by over 1 eV, and the worst by 3.9 eV. Sorted afterwards, those with a face that is said to be made neutral by a partly filled plane, or with a warning of a field, did no better than predicting no change, and those with a gap of over 6 eV were about 1.2 eV off. The work and the dipole are unchecked. About a fifth of the library was added after this comparison: most of its magnets, ordered alloys and semimetals, every crystal of over 24 atoms, and those with Pr, Nd or a noble gas.", "properties": {"valence offset": {"bar": "missed, with a mean error in a change of 0.92 eV, against a bar of 0.35 and 1.76 for predicting no change", "least_change_taken_as_resolved": "0.95 eV"}, "conduction offset": {"bar": "missed, with a mean error in a change of 0.70 eV, against a bar of 0.35 and 1.42 for predicting no change", "least_change_taken_as_resolved": "0.95 eV"}}}, "known_limit": "Our DFT code often warns that a k-mesh, which is shifted off Γ, lacks the crystal's symmetry. For 107 bulk crystals with that warning, the HSE06 gaps were within 0.1 eV of VASP's. Its effect on the slabs is untested.", "warnings": ["Nothing tests how far the two crystals would react in time, or whether this interface could be grown. Other faces, endings or oxygen contents can give very different values."], "caution": "Some of these results are doubtful; see the notes after them.", "substrate": {"formula": "RbAgO", "space_group": "I4/mmm", "lattice_lengths_A": [9.968, 9.968, 5.746], "face": "(101)", "cells_in_the_ending": 1, "outer_planes_before_relaxing": "Rb, O at 1.0 Å, RbAg₂ at 1.7 Å, O₂ at 2.5 Å (the cut goes through a plane of Rb₂, and leaves it partly filled, with Rb)", "on_the_relaxed_bare_face": "each element's outermost atom lies at a depth of 0.0 Å for Rb, 1.0 Å for O and 1.6 Å for Ag", "hse06_gap_eV": 2.88, "r2scan_rvv10_gap_without_spin_orbit_coupling_eV": 1.83, "spin_orbit_coupling_included": true, "bare_ionisation_energy_eV": 3.54, "bare_electron_affinity_eV": 0.66}, "film": {"formula": "Si2N2O", "space_group": "Cmc2_1", "lattice_lengths_A": [8.874, 5.489, 4.849], "face": "(100)", "cells_in_the_ending": 1, "outer_planes_before_relaxing": "O, Si₂ at 1.6 Å, N₂ at 1.9 Å, N₂ at 2.5 Å (the cut goes through a plane of O₂, and leaves it partly filled, with O)", "on_the_relaxed_bare_face": "each element's outermost atom lies at a depth of 0.0 Å for O, 1.2 Å for Si and 1.4 Å for N", "note": "The lattice lengths are the unstrained crystal's, and the bare levels the strained film's.", "hse06_gap_eV": 6.65, "r2scan_rvv10_gap_without_spin_orbit_coupling_eV": 5.54, "spin_orbit_coupling_included": false, "bare_ionisation_energy_eV": 8.15, "bare_electron_affinity_eV": 1.5}, "fit": "2 cells of Si₂N₂O(100) on 1 of RbAgO(101), with [01-1] along [1-1-1], in 57.3 Å² and 148 atoms; the film is strained by +4.8% and +2.8% in the plane and −1.8% along its normal", "values": {"valence_offset_eV": -2.91, "conduction_offset_eV": 0.86, "work_of_separation_J_per_m2": 1.58, "shortest_distance_across_A": 1.58, "interface_dipole_eV": 1.69, "alignment": "straddling (type I), with the lower conduction edge in RbAgO and the higher valence edge in RbAgO"}, "standard_errors": {}, "definitions": {"valence_offset_eV": "The film's valence edge less the substrate's.", "conduction_offset_eV": "The film's conduction edge less the substrate's.", "work_of_separation_J_per_m2": "The energy to part the interface into two relaxed slabs, with the film still strained.", "shortest_distance_across_A": "The shortest distance between an atom of the substrate and one of the film.", "interface_dipole_eV": "How far joining raises the film's levels against the substrate's, from where a common vacuum level puts them."}, "search": ["the learned potential PET-MAD, with D3's dispersion, relaxed 32 placings, and has a work of separation of 1.92 J/m² for this one, against its own bare slabs", "RbAgO ends, before relaxing and in one cell of its face, in Rb, O at 1.0 Å, RbAg₂ at 1.7 Å, O₂ at 2.5 Å (the cut goes through a plane of Rb₂, and leaves it partly filled, with Rb)", "Si₂N₂O ends, before relaxing and in one cell of its face, in O, Si₂ at 1.6 Å, N₂ at 1.9 Å, N₂ at 2.5 Å (the cut goes through a plane of O₂, and leaves it partly filled, with O)"], "other_endings": [], "bonding": "shortest distance across 1.58 Å (Si–O, the film's atom first); contacts within 1.17 times their covalent radii and 0.7 Å of both atoms' shortest: Si–O 1.7 per nm² at 1.58 Å, O–Ag 1.7 per nm² at 2.26 Å, O–Rb 5.2 per nm² at 2.72–2.94 Å, N–Rb 1.7 per nm² at 3.24 Å", "structure": {"cell_A": [[7.611, 0.0, 0.0], [1.084, 7.534, 0.0], [0.0, 0.0, 56.0]], "symbols": "Rb O Rb Ag Ag O O Ag Ag Rb O Rb Rb O Rb Ag Ag O O Ag Ag Rb O Rb Rb O Rb Ag Ag O O Ag Ag Rb O Rb Rb O Rb Ag Ag O O Ag Ag Rb O Rb O Si Si N N N N Si Si O O Si Si N N N N Si Si O O Si Si N N N N Si Si O O Si Si N N N N Si Si O O Si Si N N N N Si Si O O Si Si N N N N Si Si O O Si Si N N N N Si Si O O Si Si N N N N Si Si O O Si Si N N N N Si Si O O Si Si N N N N Si Si O", "substrate_atoms": 48, "positions_from_the_learned_potential_A": [[5.35, 2.73, 6.99], [5.79, 4.98, 8.08], [1.99, 1.78, 8.63], [7.66, 4.67, 8.78], [5.74, 6.93, 8.63], [1.92, 4.35, 9.53], [4.64, 1.37, 9.27], [6.52, 1.05, 10.08], [1.91, 6.3, 10.17], [4.49, 4.0, 10.38], [0.79, 0.72, 10.85], [3.4, 0.49, 11.89], [0.94, 3.29, 11.96], [3.53, 3.06, 12.96], [8.55, 7.41, 13.47], [5.42, 2.77, 13.68], [3.52, 4.97, 13.68], [7.32, 2.51, 14.4], [3.53, 6.88, 14.4], [5.42, 6.62, 15.13], [7.33, 4.42, 15.13], [2.29, 1.99, 15.33], [7.32, 6.34, 15.85], [2.29, 6.12, 16.89], [6.38, 1.4, 16.89], [1.36, 1.18, 17.94], [6.38, 5.53, 18.45], [3.25, 0.9, 18.65], [1.35, 3.09, 18.65], [5.15, 0.63, 19.38], [1.36, 5.0, 19.38], [3.25, 4.74, 20.11], [5.16, 2.54, 20.11], [0.12, 0.11, 20.31], [5.15, 4.46, 20.82], [7.79, 4.28, 21.86], [5.26, 7.06, 21.89], [7.82, 6.81, 22.92], [4.23, 3.74, 23.46], [2.12, 6.96, 23.68], [6.59, 1.24, 23.45], [4.01, 6.88, 24.36], [6.75, 3.14, 24.06], [0.85, 2.2, 25.16], [3.27, 0.92, 25.64], [6.9, 5.46, 25.42], [3.83, 2.53, 26.94], [3.07, 5.19, 26.45], [5.97, 4.39, 49.01], [1.65, 0.48, 47.5], [3.2, 5.05, 46.89], [3.75, 6.63, 46.85], [4.31, 3.82, 46.83], [6.5, 5.68, 46.53], [1.58, 4.73, 46.58], [5.33, 6.87, 46.15], [8.13, 6.07, 46.15], [3.92, 2.56, 44.55], [5.07, 6.91, 44.54], [8.23, 6.06, 42.96], [5.36, 6.87, 42.95], [1.64, 4.7, 42.57], [6.56, 5.66, 42.56], [4.39, 3.78, 42.18], [3.82, 6.58, 42.17], [3.18, 4.98, 41.78], [1.71, 0.41, 41.78], [6.12, 4.49, 40.19], [2.87, 4.96, 40.18], [1.71, 0.41, 38.6], [3.18, 4.98, 38.59], [3.81, 6.58, 38.21], [4.39, 3.78, 38.2], [6.56, 5.66, 37.82], [1.64, 4.7, 37.81], [5.36, 6.87, 37.42], [8.23, 6.06, 37.42], [3.94, 2.61, 35.84], [5.04, 6.85, 35.83], [8.23, 6.06, 34.25], [5.36, 6.87, 34.23], [1.64, 4.7, 33.86], [6.56, 5.66, 33.85], [4.39, 3.78, 33.46], [3.82, 6.58, 33.45], [3.18, 4.98, 33.07], [1.71, 0.41, 33.07], [6.04, 4.41, 31.46], [2.93, 4.98, 31.47], [1.73, 0.49, 29.87], [3.23, 5.04, 29.89], [3.79, 6.64, 29.47], [4.35, 3.84, 29.35], [6.54, 5.72, 29.26], [1.62, 4.76, 29.23], [5.35, 6.94, 28.65], [8.17, 6.04, 29.33], [5.22, 6.72, 27.11], [1.62, 0.63, 49.01], [6.0, 4.24, 47.5], [6.47, 1.29, 46.89], [7.01, 2.86, 46.85], [7.58, 0.06, 46.83], [2.16, 1.91, 46.53], [4.84, 0.97, 46.58], [0.98, 3.11, 46.15], [3.78, 2.31, 46.15], [8.27, 6.33, 44.55], [0.73, 3.14, 44.54], [3.88, 2.3, 42.96], [1.01, 3.1, 42.95], [4.9, 0.93, 42.57], [2.22, 1.9, 42.56], [0.04, 0.01, 42.18], [7.08, 2.81, 42.17], [6.45, 1.22, 41.78], [6.06, 4.18, 41.78], [1.77, 0.72, 40.19], [6.13, 1.2, 40.18], [6.06, 4.18, 38.6], [6.45, 1.22, 38.59], [7.08, 2.82, 38.21], [0.04, 0.01, 38.2], [2.21, 1.9, 37.82], [4.91, 0.93, 37.81], [1.01, 3.1, 37.42], [3.88, 2.29, 37.42], [8.29, 6.37, 35.84], [0.69, 3.08, 35.83], [3.88, 2.3, 34.25], [1.01, 3.1, 34.23], [4.9, 0.93, 33.86], [2.22, 1.9, 33.85], [0.04, 0.01, 33.46], [7.08, 2.81, 33.45], [6.45, 1.22, 33.07], [6.06, 4.18, 33.07], [1.73, 0.72, 31.47], [6.16, 1.22, 31.47], [5.99, 4.15, 29.86], [6.37, 1.3, 29.86], [7.04, 2.85, 29.43], [7.62, 0.08, 29.49], [2.15, 1.95, 29.05], [4.85, 1.0, 29.11], [0.96, 3.16, 28.58], [3.83, 2.31, 28.51], [0.78, 3.47, 27.05]], "relaxed_positions_A": [[5.35, 2.73, 6.99], [5.79, 4.98, 8.08], [1.99, 1.78, 8.63], [7.66, 4.67, 8.78], [5.74, 6.93, 8.63], [1.92, 4.35, 9.53], [4.64, 1.37, 9.27], [6.52, 1.05, 10.08], [1.91, 6.3, 10.17], [4.49, 4.0, 10.38], [0.79, 0.72, 10.85], [3.4, 0.49, 11.89], [0.94, 3.29, 11.96], [3.53, 3.06, 12.96], [8.55, 7.41, 13.47], [5.42, 2.77, 13.68], [3.52, 4.97, 13.68], [7.32, 2.51, 14.4], [3.53, 6.88, 14.4], [5.42, 6.62, 15.13], [7.33, 4.42, 15.13], [2.29, 1.99, 15.33], [7.32, 6.34, 15.85], [2.29, 6.12, 16.89], [6.38, 1.4, 16.89], [1.36, 1.18, 17.94], [6.38, 5.53, 18.45], [3.25, 0.9, 18.65], [1.35, 3.09, 18.65], [5.15, 0.63, 19.38], [1.36, 5.0, 19.38], [3.25, 4.74, 20.11], [5.16, 2.54, 20.11], [0.12, 0.11, 20.31], [5.15, 4.46, 20.82], [7.78, 4.27, 21.84], [5.27, 7.07, 21.86], [7.85, 6.81, 22.92], [4.2, 3.74, 23.38], [2.15, 6.96, 23.68], [6.58, 1.24, 23.47], [4.05, 6.87, 24.35], [6.71, 3.15, 24.08], [0.8, 2.21, 25.2], [3.27, 0.93, 25.63], [6.86, 5.54, 25.32], [3.84, 2.53, 26.97], [3.09, 5.16, 26.39], [5.97, 4.38, 49.04], [1.65, 0.46, 47.52], [3.2, 5.04, 46.91], [3.75, 6.61, 46.87], [4.32, 3.81, 46.85], [6.51, 5.66, 46.55], [1.58, 4.72, 46.6], [5.33, 6.86, 46.17], [8.13, 6.06, 46.17], [3.92, 2.55, 44.57], [5.07, 6.89, 44.57], [8.23, 6.05, 42.98], [5.36, 6.85, 42.97], [1.64, 4.69, 42.59], [6.57, 5.65, 42.58], [4.39, 3.76, 42.2], [3.82, 6.56, 42.19], [3.19, 4.97, 41.8], [1.71, 0.39, 41.8], [6.12, 4.48, 40.21], [2.87, 4.95, 40.21], [1.71, 0.4, 38.62], [3.19, 4.97, 38.61], [3.82, 6.57, 38.23], [4.39, 3.77, 38.23], [6.56, 5.65, 37.84], [1.64, 4.68, 37.83], [5.36, 6.85, 37.45], [8.23, 6.04, 37.45], [3.95, 2.59, 35.86], [5.04, 6.83, 35.85], [8.23, 6.05, 34.27], [5.36, 6.85, 34.26], [1.64, 4.69, 33.88], [6.57, 5.65, 33.87], [4.39, 3.76, 33.49], [3.82, 6.56, 33.48], [3.19, 4.97, 33.09], [1.71, 0.39, 33.09], [6.05, 4.42, 31.49], [2.91, 4.96, 31.5], [1.73, 0.48, 29.89], [3.23, 5.02, 29.92], [3.8, 6.63, 29.51], [4.36, 3.82, 29.4], [6.55, 5.71, 29.29], [1.62, 4.75, 29.25], [5.35, 6.92, 28.68], [8.17, 6.03, 29.33], [5.21, 6.7, 27.14], [1.63, 0.61, 49.04], [6.0, 4.23, 47.52], [6.47, 1.27, 46.91], [7.02, 2.84, 46.87], [7.58, 0.04, 46.85], [2.16, 1.9, 46.55], [4.84, 0.95, 46.6], [0.99, 3.09, 46.17], [3.79, 2.29, 46.17], [8.27, 6.31, 44.57], [0.73, 3.12, 44.57], [3.89, 2.28, 42.98], [1.01, 3.09, 42.97], [4.91, 0.92, 42.59], [2.22, 1.88, 42.58], [0.04, -0.0, 42.2], [7.08, 2.8, 42.19], [6.45, 1.2, 41.8], [6.06, 4.16, 41.8], [1.77, 0.71, 40.21], [6.13, 1.18, 40.21], [6.06, 4.17, 38.62], [6.45, 1.2, 38.61], [7.08, 2.8, 38.23], [0.04, -0.0, 38.23], [2.22, 1.88, 37.84], [4.91, 0.91, 37.83], [1.01, 3.08, 37.45], [3.89, 2.28, 37.45], [8.29, 6.36, 35.86], [0.7, 3.07, 35.85], [3.89, 2.28, 34.27], [1.01, 3.09, 34.26], [4.91, 0.92, 33.88], [2.22, 1.88, 33.87], [0.04, -0.0, 33.49], [7.08, 2.8, 33.48], [6.45, 1.2, 33.09], [6.06, 4.16, 33.09], [1.73, 0.72, 31.5], [6.15, 1.2, 31.49], [5.99, 4.15, 29.89], [6.38, 1.29, 29.88], [7.05, 2.84, 29.47], [7.63, 0.07, 29.5], [2.16, 1.94, 29.09], [4.86, 0.98, 29.14], [0.97, 3.15, 28.61], [3.84, 2.3, 28.54], [0.79, 3.47, 27.08]], "largest_force_eV_per_A": 0.064}, "notes_on_the_results": {"warnings": ["RbAgO's bare levels, and so the dipole, are those of its partly filled plane, and may be far from a real surface's. So may the line-up, where the crystals hardly bond.", "In the slab of Si₂N₂O, the elements' potentials have shifted from the bulk's by amounts that differ by 0.25 eV, and their mean places its edges.", "Alone, the slab of Si₂N₂O has states deep in its gap, as a face that isn't fully reconstructed does. Its bare levels, the dipole and the work may therefore be far from a real surface's, and so may the line-up where the crystals hardly bond.", "The joined cell has rearranged, moving an atom of O in RbAgO by 1.5 Å, and another search could end elsewhere.", "The crystals have begun to react or mix, and the values include that. These atoms have lost at least half of their shortest bonds to their own crystal, and are bonded to the other: 1 Ag of RbAgO (from O to O) and 1 O of RbAgO (from Ag to Si).", "Alone, the slab of Si₂N₂O has rearranged, moving an atom of O by 1.7 Å. Its bare levels are that slab's, and the work is measured against it.", "The joined cell is the search's own, and wasn't started again from the lower bare film, so it may not be the lowest. A lower one would have a higher work, and could have another line-up and dipole.", "The comparison with measurements had each search's own bare slabs and joined cell, so it doesn't test a work that is found this way."]}, "run_times": ["structure search with the learned potential PET-MAD and D3 (148 atoms): 436 s on 16 vCPUs (AMD EPYC).", "r²SCAN+rVV10 potentials and edges of a bulk crystal in our DFT code, 2 runs (10 to 12 atoms): 6 to 12 s each on 16 vCPUs (AMD EPYC).", "HSE06 band edges of a bulk crystal in our DFT code, 2 runs (10 to 12 atoms): 7 to 18 s each on 16 vCPUs (AMD EPYC).", "r²SCAN+rVV10 relaxation of a slab in our DFT code, 3 runs (48 to 148 atoms): 57 to 414 s each on 16 vCPUs (Intel Xeon).", "r²SCAN+rVV10 single point of a slab in our DFT code, 3 runs (48 to 148 atoms): 59 to 314 s each on 16 vCPUs (Intel Xeon).", "r²SCAN+rVV10 relaxation of the film that starts from the table's slab in our DFT code (100 atoms): 62 s on 16 vCPUs (Intel Xeon).", "r²SCAN+rVV10 single point of the film that starts from the table's slab in our DFT code (100 atoms): 243 s on 16 vCPUs (Intel Xeon).", "HSE06 band edges of RbAgO, at listed points and over the zone, in our DFT code (12 atoms): 19 s on 16 vCPUs (AMD EPYC).", "HSE06 band edges of Si₂N₂O, at listed points and over the zone, in our DFT code (10 atoms): 11 s on 16 vCPUs (AMD EPYC)."]}